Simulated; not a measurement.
{"material": "amorphous Si₆₃La₂₇Sc₁₀ oxynitride with 20% N", "family": "silicate, aluminate and oxynitride glasses", "design": {"Al": 0, "Mg": 0, "Sr": 0, "La": 27, "Y": 0, "Sc": 10, "Ta": 0, "Ti": 0, "nitrogen": 20}, "nominal_atomic_percent": {"Si": 23.77, "La": 10.19, "Sc": 3.77, "O": 49.81, "N": 12.45}, "method": "One small cell of this glass, which a learned potential quenched from the melt. r²SCAN in the DFT code relaxed the atoms without spin, in a cell whose volume the potential had set, and HSE06 was run on the result. A gap lies between a cell's highest filled and lowest empty levels at Γ, so tail and defect states count. The formation energy is from the elements' crystals and O₂ and N₂ molecules, with no correction. The quench is many orders of magnitude faster than any real melt's, and the glass has no hydrogen or pores, so a deposited film may be denser or lighter. This composition may crystallise, unmix or lose nitrogen when it is really melted.", "check_against_measurements": "None of these values has been checked against measurements.", "atoms_in_the_cell": {"La": 9, "N": 10, "O": 41, "Sc": 3, "Si": 19}, "shows_crystalline_order": false, "formation_energy_ev_per_atom": -2.815, "r2scan_gap_ev": 2.979, "hse06_gap_ev": 4.203, "relaxation": {"converged": true, "steps": 12, "energy_change_ev": -0.159, "largest_force_left_ev_per_angstrom": 0.034}, "structure_from_the_learned_potential": {"cubic_cell_side_angstrom": 10.446, "positions_angstrom": {"La": [[4.452, 8.888, 2.052], [7.467, 5.654, 3.679], [1.854, 8.308, 6.642], [8.223, 9.68, 2.324], [4.194, 2.706, 3.538], [0.693, 7.23, 2.73], [5.347, 1.61, 7.814], [9.562, 1.194, 9.726], [8.053, 4.283, 8.269]], "N": [[5.796, 2.507, 1.581], [0.328, 9.213, 9.128], [10.304, 4.777, 9.004], [2.507, 8.377, 0.387], [6.464, 8.185, 0.716], [9.946, 7.192, 7.312], [1.422, 5.506, 6.465], [4.036, 1.533, 9.756], [3.923, 6.023, 10.224], [3.154, 6.541, 2.677]], "O": [[8.379, 5.237, 6.099], [8.521, 7.467, 9.499], [3.606, 8.236, 8.255], [9.146, 7.234, 4.549], [4.962, 4.987, 4.554], [10.405, 3.223, 0.89], [8.025, 3.81, 2.399], [2.217, 0.902, 5.412], [3.537, 4.001, 1.757], [1.472, 5.406, 0.845], [5.621, 7.216, 3.463], [3.751, 0.867, 2.049], [7.861, 2.835, 10.184], [6.707, 5.761, 9.935], [3.669, 7.018, 5.404], [1.483, 0.613, 0.082], [3.48, 2.883, 6.82], [5.248, 9.727, 6.03], [1.256, 9.123, 4.347], [0.162, 1.116, 3.575], [8.63, 9.535, 7.695], [10.306, 0.121, 6.042], [4.957, 6.041, 7.739], [6.145, 10.066, 3.46], [8.419, 1.663, 7.485], [0.131, 9.119, 1.456], [5.585, 3.848, 8.715], [0.007, 4.407, 4.048], [1.896, 3.18, 9.729], [8.473, 1.468, 1.839], [7.789, 0.09, 5.351], [2.544, 4.088, 4.659], [7.271, 7.518, 6.486], [1.717, 6.732, 8.694], [0.786, 2.917, 6.216], [1.892, 1.221, 8.039], [5.675, 1.688, 5.24], [8.066, 10.115, 10.372], [6.038, 9.523, 8.625], [8.44, 6.656, 1.633], [5.637, 0.034, 0.605]], "Sc": [[3.628, 5.031, 6.279], [9.874, 2.836, 2.756], [5.503, 8.116, 7.209]], "Si": [[0.562, 5.86, 7.901], [2.097, 2.036, 6.626], [3.13, 5.458, 1.298], [2.989, 7.388, 9.54], [5.208, 5.359, 9.235], [8.703, 6.862, 6.106], [6.159, 0.147, 4.996], [4.75, 1.411, 0.85], [1.056, 4.295, 5.298], [0.777, 4.21, 10.337], [7.416, 2.687, 1.324], [8.779, 0.309, 6.631], [7.555, 6.979, 0.3], [1.145, 9.365, 0.144], [9.472, 8.386, 8.525], [0.844, 0.223, 4.708], [6.574, 9.513, 10.128], [2.402, 1.642, 9.59], [4.291, 6.412, 3.971]]}}, "structure_relaxed_by_dft": {"cubic_cell_side_angstrom": 10.446, "positions_angstrom": {"La": [[4.455, 8.864, 2.029], [7.47, 5.653, 3.676], [1.928, 8.302, 6.634], [8.266, 9.698, 2.425], [4.144, 2.691, 3.56], [0.76, 7.216, 2.709], [5.291, 1.576, 7.818], [9.555, 1.158, 9.76], [8.054, 4.191, 8.221]], "N": [[5.789, 2.526, 1.624], [0.328, 9.207, 9.179], [10.284, 4.821, 9.004], [2.537, 8.366, 0.382], [6.338, 8.142, 0.593], [9.963, 7.241, 7.32], [1.368, 5.509, 6.45], [4.023, 1.555, 9.806], [3.923, 5.975, 10.184], [3.152, 6.496, 2.622]], "O": [[8.397, 5.289, 6.111], [8.492, 7.505, 9.498], [3.668, 8.252, 8.282], [9.176, 7.253, 4.528], [4.935, 4.955, 4.521], [10.395, 3.232, 0.895], [8.042, 3.809, 2.396], [2.208, 0.942, 5.393], [3.478, 3.937, 1.716], [1.475, 5.398, 0.8], [5.611, 7.168, 3.429], [3.751, 0.85, 2.07], [7.85, 2.801, 10.196], [6.723, 5.712, 9.896], [3.589, 6.974, 5.315], [1.481, 0.61, 0.1], [3.457, 2.916, 6.784], [5.238, 9.697, 6.046], [1.285, 9.144, 4.363], [0.142, 1.105, 3.579], [8.668, 9.613, 7.775], [10.303, 0.114, 6.041], [5.017, 6.067, 7.707], [6.182, 10.035, 3.499], [8.477, 1.707, 7.485], [0.181, 9.115, 1.492], [5.591, 3.826, 8.665], [10.383, 4.359, 4.072], [1.814, 3.146, 9.673], [8.475, 1.468, 1.859], [7.78, 0.092, 5.409], [2.488, 4.117, 4.653], [7.324, 7.603, 6.469], [1.759, 6.744, 8.661], [0.762, 2.923, 6.249], [1.961, 1.192, 8.024], [5.653, 1.655, 5.27], [8.098, 10.047, 0.022], [6.107, 9.7, 8.625], [8.345, 6.688, 1.622], [5.685, 0.076, 0.658]], "Sc": [[3.6, 5.025, 6.238], [9.869, 2.842, 2.754], [5.606, 8.177, 7.291]], "Si": [[0.56, 5.897, 7.906], [2.083, 2.052, 6.631], [3.127, 5.401, 1.256], [3.026, 7.376, 9.536], [5.221, 5.341, 9.178], [8.735, 6.903, 6.096], [6.154, 0.132, 5.02], [4.751, 1.424, 0.891], [1.008, 4.286, 5.3], [0.744, 4.206, 10.318], [7.399, 2.687, 1.341], [8.793, 0.328, 6.654], [7.501, 6.978, 0.255], [1.179, 9.353, 0.164], [9.477, 8.4, 8.55], [0.844, 0.234, 4.71], [6.575, 9.551, 10.157], [2.396, 1.628, 9.599], [4.277, 6.372, 3.921]]}}, "run_times": ["a learned potential's quench at 7 K/ps in LAMMPS, 4 melts to a run, 4 runs (400 to 403 atoms): 2,684 to 2,758 s each on 4 vCPUs (Intel Xeon).", "a learned potential's quench of 6 small cells in LAMMPS (82 atoms): 300 s on 4 vCPUs (AMD EPYC).", "r²SCAN relaxation, 6 runs (77 to 82 atoms): 40 to 132 s each on 16 vCPUs (AMD EPYC, Intel Xeon).", "r²SCAN single point, 6 runs (77 to 82 atoms): 7 to 20 s each on 16 vCPUs (AMD EPYC, Intel Xeon).", "HSE06 single point, 6 runs (77 to 82 atoms): 17 to 31 s each on 16 vCPUs (AMD EPYC, Intel Xeon)."]}